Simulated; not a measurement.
{"formula": "BiMgO3", "space_group": "R-3", "property": "Bader charges", "method": {"name": "r²SCAN, with Bader's analysis of the density", "program": "our DFT code", "known_error": "In our tests on over 100 crystals, our DFT code's and VASP's mean charges of an element differed by 0.01 e in the median, and by about 0.3 e at most, in perchlorates, where our DFT code's match a calculation with all the electrons."}, "notes": ["Sites are numbered by element in the order of the structure's list, and are given only where an element's atoms differ by 0.05 e or more.", "A Bader charge is not an oxidation state: in a salt it's usually smaller, and in an alloy it also counts how the atoms share the space.", "Our own script averages the atoms' charges, and gives any maximum of the density on a bond between two like atoms of a non-metal or metalloid to those atoms.", "The values leave out spin–orbit coupling.", "The remaining notes are on the crystal's structure and ground state.", "The gap in r²SCAN is typically 20 to 30% too narrow, by our tests."], "caution": "The crystal's structure or ground state is in some doubt; see the notes after the results.", "structure": {"cell": {"a": 5.568, "c": 15.047}, "sites": [["Bi", "3a", 0, 0, 0], ["Bi", "3b", 0, 0, 0.5], ["Mg", "6c", 0, 0, 0.1986], ["O", "18f", 0.0157, 0.2981, 0.9088]], "relaxed_in": "r²SCAN", "starting_structure": "a guess, made by putting other elements into another crystal's structure, and relaxing or resizing it with learned potentials"}, "values": {"mean_charges_e": {"Bi": 2.28, "Mg": 1.75, "O": -1.34}, "charges_of_unlike_sites_e": {"Bi1": 2.58, "Bi2": 1.99}, "mean_basin_volumes_Å3": {"Bi": 15.5, "Mg": 5.0, "O": 15.6}}, "ground_state": {"method": "r²SCAN", "program": "our DFT code", "energy_above_hull_meV_per_atom": 99, "magnetic_order": "none"}, "notes_on_the_results": {"notes": ["The remaining notes are on the crystal's structure and ground state.", "Learned potentials relaxed some other structures of this formula and put them higher, and DFT didn't calculate them, so one may still be lower."]}, "run_times": {"this_property": ["Our DFT code, r²SCAN single point with Bader charges (10 atoms, 7×7×7 k-mesh): 12 s on 4 vCPUs (AMD EPYC)."]}}